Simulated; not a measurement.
{"formula": "V6Au", "space_group": "R-3", "property": "orbital make-up of the electronic states", "method": {"name": "r²SCAN, with Löwdin's projections of the states", "program": "our DFT code", "known_error": "In our tests on 61 crystals, our DFT code and VASP agreed within 0.05 eV on a centre and 1 point on a share nine times in ten, but another choice of orbitals often changes a share by 10 to 60% of itself, and typically moves a centre by 0.1 eV, or by 0.3 for an early metal's d and 0.7 for a metal's p."}, "notes": ["Our DFT code projects the states on free atoms' orbitals, made orthogonal by Löwdin's method, and our own script averages over energy, so counts and shares are approximate.", "A shell's centre is the mean energy of the middle 80% of its filled states, over all its element's atoms, and its marks are the means around their 10% and 90% points. Its count includes its share of the bonds, so a formally empty shell has one too.", "Energies are from the Fermi level, and states are counted down to −12 eV, or −17 for V 3d. A shell may have gaps between its marks, so its centre is a mean and needn't be a level. Weight in a distant band can pull a mark far out, and the centre too.", "Densities of states are of both spins, and are converged to about 5%, except beside narrow peaks and in dips. Those at the Fermi level are averaged over about 0.1 eV, so beside a steep edge they take in its tail.", "The rest of the states lies in shells that aren't named, such as most elements' outer s, or in no orbital, as between the atoms. Most metals' empty p shells aren't projected on, so their neighbours' counts and shares take in part of that weight.", "These states are calculated without spin–orbit coupling, which would split Au 5d."], "values": {"filled_shells": {"V 3d": {"electrons_per_atom": 4.0, "centre_eV": -1.49, "lower_mark_eV": -3.2, "upper_mark_eV": -0.4}, "Au 5d": {"electrons_per_atom": 9.5, "centre_eV": -5.73, "lower_mark_eV": -6.8, "upper_mark_eV": -3.6}}, "states_at_the_fermi_level_per_eV_per_atom": 0.84, "mean_states_per_eV_per_atom_in_ranges_from_the_fermi_level": {"−1.5 to 0 eV": 1.53, "−0.3 to 0 eV": 1.04, "0 to 0.3 eV": 0.82, "0 to 1.5 eV": 0.89}, "shares_at_the_fermi_level_percent": {"V 3d": 86, "Au 5d": 3, "the rest": 11}, "states_at_the_fermi_level_per_eV_per_atom_of_its_element": {"V 3d": 0.84, "Au 5d": 0.18}}, "structure": {"cell": {"a": 11.218, "c": 2.658}, "sites": [["V", "18f", 0.0513, 0.2484, 0.6487], ["Au", "3a", 0, 0, 0]], "relaxed_in": "r²SCAN", "starting_structure": "a guess, made by putting other elements into another crystal's structure, and relaxing or resizing it with learned potentials"}, "ground_state": {"method": "r²SCAN", "program": "our DFT code", "energy_above_hull_meV_per_atom": 17, "magnetic_order": "none"}, "notes_on_the_results": {"notes": ["Within 1.5 eV of the Fermi level the density of states, per eV and atom and averaged over about 0.1 eV, is highest (2.31) at −1.30 eV. It stays above half of that from −1.53 to −0.23 eV, which reaches beyond those 1.5 eV. Within 1.5 eV of the Fermi level it is lowest (0.66) at +0.60 eV."]}, "run_times": {"this_property": ["Our DFT code, r²SCAN single point with density of states (7 atoms, 14×14×14 k-mesh, 25×25×25 k-mesh for the density of states): 67 s on 16 vCPUs (AMD EPYC)."]}}